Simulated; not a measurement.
{"formula": "Y10Ge3As3", "space_group": "P-62m", "property": "Bader charges", "method": {"name": "r²SCAN, with Bader's analysis of the density", "program": "our DFT code", "known_error": "In our tests on over 100 crystals, our DFT code's and VASP's mean charges of an element differed by 0.01 e in the median, and by about 0.3 e at most, in perchlorates, where our DFT code's match a calculation with all the electrons."}, "notes": ["A Bader charge is not an oxidation state: in a salt it's usually smaller, and in an alloy it also counts how the atoms share the space.", "Our own script averages the atoms' charges, and gives any maximum of the density on a bond between two like atoms of a non-metal or metalloid to those atoms.", "Electrons between the atoms, as in an electride, count as an atom's unless the density has a maximum there."], "values": {"mean_charges_e": {"Y": 1.4, "Ge": -2.29, "As": -2.09}, "mean_basin_volumes_Å3": {"Y": 18.4, "Ge": 34.1, "As": 32.8}, "electrons_outside_the_atoms_per_formula_unit": 0.8}, "structure": {"cell": {"a": 8.493, "c": 6.296}, "sites": [["Y", "3f", 0.2459, 0, 0], ["Y", "3g", 0.7535, 0, 0.5], ["Y", "4h", "1/3", "2/3", 0.2506], ["Ge", "3f", 0.6101, 0, 0], ["As", "3g", 0.3874, 0, 0.5]], "relaxed_in": "r²SCAN", "starting_structure": "a guess, made by putting other elements into a structure that a learned potential had relaxed, and scaling its cell"}, "ground_state": {"method": "r²SCAN", "program": "our DFT code", "energy_above_hull_meV_per_atom": 49, "magnetic_order": "none"}, "notes_on_the_results": {"notes": ["The density has maxima away from the nuclei, whose 0.80 electrons per formula unit belong to no atom.", "The basins leave out 2% of the cell, where the density is under 0.001 electrons per bohr³ or belongs to no atom."]}, "run_times": {"this_property": ["Our DFT code, r²SCAN single point with Bader charges (16 atoms, 288 k-points): 2.4 min on 4 vCPUs (Intel Xeon)."]}}